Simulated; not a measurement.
{"series": "Vacancies, alone or with a guest, diffusing along the (114)[1-10] symmetric tilt boundary of WSi2 (C11b)", "what_changes": "the moving element", "about": "These values are gathered from the members' own records, and the series may have further members that aren't given here. A pair of members is compared in the methods that have both. The methods disagree on it if two put it in opposite orders, each by more than any stated margin, and it's otherwise too close to tell if one is within that margin. Signs are counted likewise. A percentage is null where the mean size is within the margin. Agreement between methods doesn't show that they're right.", "quantities": [{"quantity": "migration barrier in the easiest direction, in eV", "methods_and_checks": [{"for": ["B in place of Si, with one Si vacancy", "C in place of Si, with one Si vacancy", "Mg in place of Si, with one Si vacancy", "Al in place of Si, with one Si vacancy", "the Si vacancy", "P in place of Si, with one Si vacancy", "S in place of Si, with one Si vacancy", "Cl in place of Si, with one Si vacancy", "Cl in place of W, with one W vacancy", "Ti in place of Si, with one Si vacancy", "Ni in place of Si, with one Si vacancy", "Cu in place of Si, with one Si vacancy", "Ge in place of Si, with one Si vacancy", "As in place of Si, with one Si vacancy", "Zr in place of Si, with one Si vacancy", "Nb in place of Si, with one Si vacancy", "Mo in place of Si, with one Si vacancy", "Ru in place of Si, with one Si vacancy", "Ag in place of Si, with one Si vacancy", "Sn in place of Si, with one Si vacancy", "Sb in place of Si, with one Si vacancy", "Ta in place of Si, with one Si vacancy", "the W vacancy"], "about": "r²SCAN forms and saddles in the DFT code, from a learned potential's search, with the other methods as single points on those structures, scaled to their own lattices. They're at 0 K, with one defect in a small periodic cell. Each migration barrier counts from the lowest state in its own cell, so a boundary that binds the mover can have a higher one than the crystal and still carry more. A migration barrier leaves out the cost of forming the defect. Antisites weren't sought beside a guest, while one of the host's own defects stands for any small group that was found with that atom less or more. Too few measurements could be compared to pass or fail our migration barriers in conducting compounds. The mean error of r²SCAN was 1.56 eV for 3 loosely measured activation energies of guests in films of TiN (205% of their size, with all of ours too high). Such measurements disagree widely, and a film may have open gaps between its grains."}, {"for": ["Co in place of Si, with one Si vacancy"], "about": "r²SCAN forms and saddles in the DFT code, from a learned potential's search, with the other methods as single points on those structures, scaled to their own lattices. They're at 0 K, with one defect in a small periodic cell. Each migration barrier counts from the lowest state in its own cell, so a boundary that binds the mover can have a higher one than the crystal and still carry more. A migration barrier leaves out the cost of forming the defect. Antisites weren't sought beside a guest, while one of the host's own defects stands for any small group that was found with that atom less or more. Too few measurements could be compared to pass or fail our migration barriers in conducting compounds. The mean error of r²SCAN was 1.56 eV for 3 loosely measured activation energies of guests in films of TiN (205% of their size, with all of ours too high). Such measurements disagree widely, and a film may have open gaps between its grains."}], "members": [{"member": "B in place of Si, with one Si vacancy", "r²SCAN": 1.24, "PBEsol": 1.26, "RPBE": 1.19}, {"member": "C in place of Si, with one Si vacancy", "r²SCAN": 1.6, "PBEsol": 1.55, "RPBE": 1.58}, {"member": "Mg in place of Si, with one Si vacancy", "r²SCAN": 2.58, "PBEsol": 2.54, "RPBE": 2.44}, {"member": "Al in place of Si, with one Si vacancy"}, {"member": "the Si vacancy", "r²SCAN": 0.46, "PBEsol": 0.41, "RPBE": 0.4}, {"member": "P in place of Si, with one Si vacancy", "r²SCAN": 1.55, "PBEsol": 1.49, "RPBE": 1.4}, {"member": "S in place of Si, with one Si vacancy", "r²SCAN": 1.93, "PBEsol": 1.78, "RPBE": 1.77}, {"member": "Cl in place of Si, with one Si vacancy", "r²SCAN": 2.22, "PBEsol": 2.03, "RPBE": 2.0}, {"member": "Cl in place of W, with one W vacancy", "note": "For Cl in place of W, with one W vacancy, at the boundary: its route along [1-10] passes a form with an atom on another element's site, and such routes weren't sought systematically. For Cl in place of W, with one W vacancy, at the boundary: its highest hop along [1-10] moves 5 atoms at once, by 7.9 Å in all, in a cell only 9.1 Å wide, so its barrier may depend on that width. The migration barrier in the easiest direction may be too high, as a route that might be lower wasn't finished. At the boundary a lone W vacancy's lowest route passes through antisites in r²SCAN. Those weren't sought systematically beside the guest, so the guest's barrier may be too high, and its values don't compare with that vacancy's. In the perfect crystal a lone W vacancy's lowest route passes through antisites in r²SCAN. Those weren't sought systematically beside the guest, so the guest's barrier may be too high, and its values don't compare with that vacancy's.", "r²SCAN": 4.83, "PBEsol": 4.61, "RPBE": 4.33}, {"member": "Ti in place of Si, with one Si vacancy", "r²SCAN": 2.42, "PBEsol": 2.13, "RPBE": 2.11}, {"member": "Co in place of Si, with one Si vacancy", "r²SCAN": 2.2, "PBEsol": 2.37, "RPBE": 2.19}, {"member": "Ni in place of Si, with one Si vacancy", "r²SCAN": 1.94, "PBEsol": 1.84}, {"member": "Cu in place of Si, with one Si vacancy", "r²SCAN": 1.46, "PBEsol": 1.44, "RPBE": 1.25}, {"member": "Ge in place of Si, with one Si vacancy", "r²SCAN": 1.87, "PBEsol": 1.9, "RPBE": 1.79}, {"member": "As in place of Si, with one Si vacancy", "r²SCAN": 1.98, "PBEsol": 1.98, "RPBE": 1.86}, {"member": "Zr in place of Si, with one Si vacancy", "r²SCAN": 3.9, "PBEsol": 3.68, "RPBE": 3.5}, {"member": "Nb in place of Si, with one Si vacancy", "r²SCAN": 2.99, "PBEsol": 2.85, "RPBE": 2.65}, {"member": "Mo in place of Si, with one Si vacancy", "r²SCAN": 2.23, "PBEsol": 2.1, "RPBE": 2.05}, {"member": "Ru in place of Si, with one Si vacancy", "r²SCAN": 2.38, "PBEsol": 2.32, "RPBE": 2.26}, {"member": "Ag in place of Si, with one Si vacancy", "r²SCAN": 1.9, "PBEsol": 1.68, "RPBE": 1.73}, {"member": "Sn in place of Si, with one Si vacancy", "r²SCAN": 2.86, "PBEsol": 2.92, "RPBE": 2.74}, {"member": "Sb in place of Si, with one Si vacancy", "r²SCAN": 2.98, "PBEsol": 3.01, "RPBE": 2.81}, {"member": "Ta in place of Si, with one Si vacancy", "r²SCAN": 2.88, "PBEsol": 2.75, "RPBE": 2.57}, {"member": "the W vacancy", "r²SCAN": 3.5, "PBEsol": 3.32, "RPBE": 3.14}]}, {"quantity": "segregation energy of the lowest state, in eV (negative where it's bound)"}, {"quantity": "migration barrier in the easiest direction less the perfect crystal's, in eV"}, {"quantity": "activation energy of that mover's dilute flux in the easiest direction less the perfect crystal's, in eV (with the segregation energy counted)", "methods_and_checks": [{"for": ["B in place of Si, with one Si vacancy", "C in place of Si, with one Si vacancy", "Mg in place of Si, with one Si vacancy", "Al in place of Si, with one Si vacancy", "the Si vacancy", "P in place of Si, with one Si vacancy", "S in place of Si, with one Si vacancy", "Cl in place of Si, with one Si vacancy", "Cl in place of W, with one W vacancy", "Ti in place of Si, with one Si vacancy", "Ni in place of Si, with one Si vacancy", "Cu in place of Si, with one Si vacancy", "Ge in place of Si, with one Si vacancy", "As in place of Si, with one Si vacancy", "Zr in place of Si, with one Si vacancy", "Nb in place of Si, with one Si vacancy", "Mo in place of Si, with one Si vacancy", "Ru in place of Si, with one Si vacancy", "Ag in place of Si, with one Si vacancy", "Sn in place of Si, with one Si vacancy", "Sb in place of Si, with one Si vacancy", "Ta in place of Si, with one Si vacancy", "the W vacancy"], "about": "r²SCAN forms and saddles in the DFT code, from a learned potential's search, with the other methods as single points on those structures, scaled to their own lattices. They're at 0 K, with one defect in a small periodic cell. Each migration barrier counts from the lowest state in its own cell, so a boundary that binds the mover can have a higher one than the crystal and still carry more. A migration barrier leaves out the cost of forming the defect. Antisites weren't sought beside a guest, while one of the host's own defects stands for any small group that was found with that atom less or more. Too few measurements could be compared to pass or fail our migration barriers in conducting compounds. The mean error of r²SCAN was 1.56 eV for 3 loosely measured activation energies of guests in films of TiN (205% of their size, with all of ours too high). Such measurements disagree widely, and a film may have open gaps between its grains. The perfect crystal's energy, from which a segregation energy counts, is corrected to a cell of 432 sites, by a method's own change there, or else by that of r²SCAN (or RPBE, for RPBE+D4). In MoSi2 and WSi2 a defect's energy can converge slowly with the cell's size. So a weak binding's sign may differ at a lower coverage. "}, {"for": ["Co in place of Si, with one Si vacancy"], "about": "r²SCAN forms and saddles in the DFT code, from a learned potential's search, with the other methods as single points on those structures, scaled to their own lattices. They're at 0 K, with one defect in a small periodic cell. Each migration barrier counts from the lowest state in its own cell, so a boundary that binds the mover can have a higher one than the crystal and still carry more. A migration barrier leaves out the cost of forming the defect. Antisites weren't sought beside a guest, while one of the host's own defects stands for any small group that was found with that atom less or more. Too few measurements could be compared to pass or fail our migration barriers in conducting compounds. The mean error of r²SCAN was 1.56 eV for 3 loosely measured activation energies of guests in films of TiN (205% of their size, with all of ours too high). Such measurements disagree widely, and a film may have open gaps between its grains. The perfect crystal's energy, from which a segregation energy counts, is corrected to a cell of 432 sites, by a method's own change there, or else by that of r²SCAN (or RPBE, for RPBE+D4). In MoSi2 and WSi2 a defect's energy can converge slowly with the cell's size. So a weak binding's sign may differ at a lower coverage. "}]}]}